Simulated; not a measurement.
{"material": "I-42m Cu₂ZnSiTe₄(001) on I-42d AgAlSe₂(101)", "family": "junctions of semiconductors and insulators", "design": {"substrate": "AgAlSe2", "film": "Cu2ZnSiTe4", "fit": 1}, "method": "One abrupt interface between two stoichiometric slabs in vacuum, at 0 K, with the film strained to the substrate. Indices are on the axes of each space group's standard setting. Each crystal was relaxed beforehand in r²SCAN+rVV10 in VASP. The learned potential PET-MAD ranked its faces and endings, and with D3 chose the arrangement, and but for magnetic metals and some other magnets set the film's thinning and inner displacements and each slab's far face, which DFT holds as they are. r²SCAN+rVV10 in our DFT code (PAW, 480 eV, dipole correction) relaxed up to 6 Å on each side of the interface, and the same atoms of each slab alone, for up to three pairs of endings. The values are those of the pair with the highest work of separation less the cost of its two cuts, which is the potential's less what the bare slabs gain in DFT. Band edges are those of the unstrained bulk crystals in HSE06, plus any spin–orbit shift from r²SCAN in VASP, lined up by the atoms' potentials in each slab's middle, and followed to the interface along any field there.", "check_against_measurements": {"summary": "The valence offsets were compared with published measurements on 103 pairs, whatever face was measured, and the conduction offsets on 40, many of them derived from measured gaps. They were 0.91 and 0.93 eV off (root mean square). Half of the valence offsets were within 0.38 eV, but 19 missed by over 1 eV, and the worst by 3.9 eV. Sorted afterwards, those with a face that is said to be made neutral by a partly filled plane, or with a warning of a field, did no better than predicting no change, and those with a gap of over 6 eV were about 1.2 eV off. The work and the dipole are unchecked. About a fifth of the library was added after this comparison: most of its magnets, ordered alloys and semimetals, every crystal of over 24 atoms, and those with Pr, Nd or a noble gas.", "properties": {"valence offset": {"bar": "missed, with a mean error in a change of 0.92 eV, against a bar of 0.35 and 1.76 for predicting no change", "least_change_taken_as_resolved": "0.95 eV"}, "conduction offset": {"bar": "missed, with a mean error in a change of 0.70 eV, against a bar of 0.35 and 1.42 for predicting no change", "least_change_taken_as_resolved": "0.95 eV"}}}, "warnings": ["Nothing tests how far the two crystals would react in time, or whether this interface could be grown. Other faces, endings or oxygen contents can give very different values."], "caution": "Some of these results are doubtful; see the notes after them.", "substrate": {"formula": "AgAlSe2", "space_group": "I-42d", "lattice_lengths_A": [5.976, 5.976, 10.875], "face": "(101)", "cells_in_the_ending": 1, "outer_planes_before_relaxing": "Ag, Se at 0.7 Å, Ag at 1.3 Å, Se at 2.2 Å", "on_the_relaxed_bare_face": "each element's outermost atom lies at a depth of 0.0 Å for Se, 0.6 Å for Ag and 2.1 Å for Al", "hse06_gap_eV": 2.31, "r2scan_rvv10_gap_without_spin_orbit_coupling_eV": 1.78, "spin_orbit_coupling_included": true, "bare_ionisation_energy_eV": 6.17, "bare_electron_affinity_eV": 3.85}, "film": {"formula": "Cu2ZnSiTe4", "space_group": "I-42m", "lattice_lengths_A": [5.952, 5.952, 11.845], "face": "(001)", "cells_in_the_ending": 1, "outer_planes_before_relaxing": "Cu, Te₂ at 1.4 Å, ZnSi at 3.0 Å (the cut goes through a plane of Cu₂, and leaves it partly filled, with Cu)", "on_the_relaxed_bare_face": "each element's outermost atom lies at a depth of 0.0 Å for Cu, 0.2 Å for Te, 1.7 Å for Zn and 1.7 Å for Si", "note": "The lattice lengths are the unstrained crystal's, and the bare levels the strained film's.", "hse06_gap_eV": 0.88, "r2scan_rvv10_gap_without_spin_orbit_coupling_eV": 0.5, "spin_orbit_coupling_included": true, "bare_ionisation_energy_eV": 4.75, "bare_electron_affinity_eV": 3.87}, "fit": "2 cells of Cu₂ZnSiTe₄(001) on 2 of AgAlSe₂(101), with [010] along [010], in 74.2 Å² and 128 atoms; the film is strained by +4.2% and +0.4% in the plane and −2.8% along its normal", "values": {"valence_offset_eV": 0.91, "conduction_offset_eV": -0.53, "work_of_separation_J_per_m2": 0.42, "shortest_distance_across_A": 2.38, "interface_dipole_eV": -0.51, "alignment": "straddling (type I), with the lower conduction edge in Cu₂ZnSiTe₄ and the higher valence edge in Cu₂ZnSiTe₄"}, "standard_errors": {}, "definitions": {"valence_offset_eV": "The film's valence edge less the substrate's.", "conduction_offset_eV": "The film's conduction edge less the substrate's.", "work_of_separation_J_per_m2": "The energy to part the interface into two relaxed slabs, with the film still strained.", "shortest_distance_across_A": "The shortest distance between an atom of the substrate and one of the film.", "interface_dipole_eV": "How far joining raises the film's levels against the substrate's, from where a common vacuum level puts them."}, "search": ["the learned potential PET-MAD, with D3's dispersion, relaxed 32 placings of 2 pairs of endings, and has a work of separation of 0.42 J/m² for this one", "AgAlSe₂ ends, before relaxing and in one cell of its face, in Ag, Se at 0.7 Å, Ag at 1.3 Å, Se at 2.2 Å", "Cu₂ZnSiTe₄ ends, before relaxing and in one cell of its face, in Cu, Te₂ at 1.4 Å, ZnSi at 3.0 Å (the cut goes through a plane of Cu₂, and leaves it partly filled, with Cu)"], "other_endings": ["in the same DFT with AgAlSe₂ ending in Se, Al at 0.5 Å, Se at 1.1 Å, Al at 1.8 Å, which ranks 0.10 J/m² behind: valence offset +1.21 eV, conduction offset −0.22 eV, dipole −0.44 eV and work of separation 0.32 J/m², with a bare ionisation energy of 6.39 eV for AgAlSe₂ and Cu–Se nearest across (its joined cell's furthest atom, of Cu, moved 0.81 Å)"], "bonding": "shortest distance across 2.38 Å (Cu–Se, the film's atom first); contacts within 1.17 times their covalent radii and 0.7 Å of both atoms' shortest: Cu–Se 2.7 per nm² at 2.38–2.39 Å, Cu–Ag 4.0 per nm² at 2.64–2.92 Å, Te–Ag 6.7 per nm² at 2.85–3.31 Å", "structure": {"cell_A": [[5.976, 0.0, 0.0], [0.0, 12.409, 0.0], [0.0, 0.0, 56.0]], "symbols": "Se Al Se Al Se Ag Se Ag Se Al Se Al Se Ag Se Ag Se Al Se Al Se Ag Se Ag Se Al Se Al Se Ag Se Ag Se Al Se Al Se Ag Se Ag Se Al Se Al Se Ag Se Ag Se Al Se Al Se Ag Se Ag Se Al Se Al Se Ag Se Ag Cu Te Te Zn Si Te Te Cu Cu Te Te Zn Si Te Te Cu Cu Te Te Zn Si Te Te Cu Cu Te Te Zn Si Te Te Cu Cu Te Te Zn Si Te Te Cu Cu Te Te Zn Si Te Te Cu Cu Te Te Zn Si Te Te Cu Cu Te Te Zn Si Te Te Cu", "substrate_atoms": 64, "positions_from_the_learned_potential_A": [[1.58, 0.53, 6.84], [2.62, 2.25, 7.95], [1.66, 4.37, 7.66], [3.02, 6.14, 8.5], [4.63, 1.89, 9.09], [0.17, 3.98, 9.79], [4.26, 5.69, 10.52], [3.0, 1.4, 11.11], [1.49, 3.41, 12.01], [2.99, 5.21, 12.47], [4.7, 0.92, 13.13], [0.0, 2.83, 13.78], [4.48, 4.64, 14.25], [2.99, 0.45, 15.09], [1.28, 2.36, 15.75], [2.99, 4.27, 16.4], [4.48, 0.08, 17.25], [0.0, 1.89, 17.71], [4.7, 3.8, 18.36], [0.0, 5.71, 19.02], [1.49, 1.31, 19.48], [2.99, 3.33, 20.33], [1.28, 5.24, 20.98], [5.96, 0.94, 21.65], [4.43, 2.95, 22.5], [0.0, 4.73, 22.96], [1.66, 0.31, 23.62], [2.88, 2.3, 24.22], [1.34, 4.09, 24.85], [0.09, 0.23, 25.8], [3.91, 1.75, 26.22], [5.29, 3.98, 26.73], [4.57, 6.73, 6.84], [5.6, 8.46, 7.95], [4.64, 10.57, 7.66], [0.03, 12.35, 8.5], [1.64, 8.09, 9.09], [3.16, 10.18, 9.79], [1.27, 11.9, 10.52], [0.01, 7.61, 11.11], [4.48, 9.61, 12.01], [0.0, 11.42, 12.47], [1.71, 7.12, 13.13], [2.99, 9.04, 13.78], [1.49, 10.84, 14.25], [0.0, 6.65, 15.09], [4.26, 8.56, 15.75], [5.98, 10.47, 16.4], [1.49, 6.29, 17.25], [2.99, 8.09, 17.71], [1.71, 10.0, 18.36], [2.99, 11.91, 19.02], [4.48, 7.52, 19.48], [0.0, 9.53, 20.33], [4.26, 11.44, 20.98], [3.09, 7.06, 21.69], [1.57, 9.11, 22.34], [3.09, 10.86, 22.96], [4.78, 6.65, 23.69], [0.18, 8.57, 24.22], [4.73, 10.45, 24.66], [3.2, 5.88, 25.62], [1.88, 8.31, 25.82], [2.37, 10.89, 26.07], [4.84, 9.67, 49.16], [3.09, 8.02, 49.02], [0.62, 5.09, 49.02], [4.85, 6.55, 47.54], [1.86, 9.66, 47.48], [0.4, 8.17, 45.98], [3.32, 4.94, 45.98], [1.85, 6.55, 44.6], [4.85, 9.65, 44.6], [0.31, 5.06, 43.22], [3.4, 8.05, 43.23], [1.86, 9.66, 41.73], [4.85, 6.56, 41.72], [3.41, 5.06, 40.22], [0.32, 8.05, 40.22], [4.84, 9.65, 38.85], [1.86, 6.55, 38.84], [3.3, 8.16, 37.47], [0.41, 4.95, 37.47], [4.85, 6.56, 35.97], [1.86, 9.66, 35.97], [0.42, 8.16, 34.46], [3.31, 4.95, 34.46], [1.85, 6.55, 33.09], [4.85, 9.65, 33.08], [0.33, 5.03, 31.68], [3.36, 8.05, 31.74], [1.93, 3.44, 30.17], [4.85, 6.6, 30.26], [3.47, 5.12, 28.63], [0.06, 8.16, 28.73], [1.89, 6.83, 27.68], [4.84, 3.46, 49.16], [3.09, 1.82, 49.02], [0.62, 11.3, 49.02], [4.85, 0.35, 47.54], [1.86, 3.45, 47.48], [0.4, 1.96, 45.98], [3.32, 11.14, 45.98], [1.85, 0.34, 44.6], [4.85, 3.45, 44.6], [0.31, 11.26, 43.22], [3.4, 1.84, 43.23], [1.86, 3.45, 41.73], [4.85, 0.35, 41.72], [3.41, 11.26, 40.22], [0.32, 1.85, 40.22], [4.84, 3.45, 38.85], [1.86, 0.35, 38.84], [3.3, 1.95, 37.47], [0.41, 11.15, 37.47], [4.85, 0.35, 35.97], [1.86, 3.46, 35.97], [0.42, 1.96, 34.46], [3.31, 11.15, 34.46], [1.85, 0.34, 33.09], [4.85, 3.45, 33.08], [0.31, 11.27, 31.71], [3.44, 1.83, 31.68], [1.79, 9.61, 30.18], [4.88, 0.33, 30.15], [3.51, 11.1, 28.72], [0.39, 1.87, 28.69], [2.3, 0.66, 27.61]], "relaxed_positions_A": [[1.58, 0.53, 6.84], [2.62, 2.25, 7.95], [1.66, 4.37, 7.66], [3.02, 6.14, 8.5], [4.63, 1.89, 9.09], [0.17, 3.98, 9.79], [4.26, 5.69, 10.52], [3.0, 1.4, 11.11], [1.49, 3.41, 12.01], [2.99, 5.21, 12.47], [4.7, 0.92, 13.13], [0.0, 2.83, 13.78], [4.48, 4.64, 14.25], [2.99, 0.45, 15.09], [1.28, 2.36, 15.75], [2.99, 4.27, 16.4], [4.48, 0.08, 17.25], [0.0, 1.89, 17.71], [4.7, 3.8, 18.36], [0.0, 5.71, 19.02], [1.49, 1.31, 19.48], [2.99, 3.33, 20.33], [1.28, 5.24, 20.98], [5.98, 0.93, 21.65], [4.42, 2.94, 22.5], [-0.0, 4.73, 22.95], [1.66, 0.31, 23.64], [2.88, 2.3, 24.24], [1.33, 4.07, 24.84], [0.08, 0.26, 25.81], [3.92, 1.75, 26.25], [5.32, 4.0, 26.73], [4.57, 6.73, 6.84], [5.6, 8.46, 7.95], [4.64, 10.57, 7.66], [0.03, 12.35, 8.5], [1.64, 8.09, 9.09], [3.16, 10.18, 9.79], [1.27, 11.9, 10.52], [0.01, 7.61, 11.11], [4.48, 9.61, 12.01], [0.0, 11.42, 12.47], [1.71, 7.12, 13.13], [2.99, 9.04, 13.78], [1.49, 10.84, 14.25], [0.0, 6.65, 15.09], [4.26, 8.56, 15.75], [5.98, 10.47, 16.4], [1.49, 6.29, 17.25], [2.99, 8.09, 17.71], [1.71, 10.0, 18.36], [2.99, 11.91, 19.02], [4.48, 7.52, 19.48], [0.0, 9.53, 20.33], [4.26, 11.44, 20.98], [3.11, 7.07, 21.7], [1.57, 9.11, 22.34], [3.09, 10.85, 22.96], [4.79, 6.65, 23.7], [0.21, 8.56, 24.24], [4.75, 10.46, 24.65], [3.2, 5.85, 25.61], [1.94, 8.32, 25.81], [2.36, 10.91, 26.06], [4.82, 9.66, 49.15], [3.08, 8.02, 49.01], [0.61, 5.09, 49.02], [4.83, 6.55, 47.53], [1.84, 9.65, 47.48], [0.38, 8.16, 45.97], [3.3, 4.93, 45.97], [1.84, 6.55, 44.6], [4.83, 9.65, 44.59], [0.29, 5.05, 43.22], [3.38, 8.04, 43.22], [1.84, 9.66, 41.72], [4.83, 6.56, 41.71], [3.39, 5.06, 40.21], [0.3, 8.05, 40.21], [4.83, 9.65, 38.84], [1.84, 6.55, 38.83], [3.28, 8.16, 37.46], [0.4, 4.94, 37.46], [4.83, 6.55, 35.96], [1.84, 9.66, 35.96], [0.4, 8.16, 34.45], [3.29, 4.95, 34.45], [1.84, 6.55, 33.08], [4.83, 9.65, 33.08], [0.32, 5.03, 31.68], [3.34, 8.05, 31.75], [1.94, 3.45, 30.17], [4.83, 6.6, 30.27], [3.48, 5.11, 28.61], [0.07, 8.13, 28.73], [1.91, 6.84, 27.69], [4.82, 3.46, 49.15], [3.08, 1.81, 49.01], [0.61, 11.29, 49.02], [4.83, 0.34, 47.53], [1.84, 3.45, 47.48], [0.38, 1.96, 45.97], [3.3, 11.14, 45.97], [1.84, 0.34, 44.6], [4.83, 3.44, 44.59], [0.29, 11.26, 43.22], [3.38, 1.84, 43.22], [1.84, 3.45, 41.72], [4.83, 0.35, 41.71], [3.39, 11.26, 40.21], [0.3, 1.84, 40.21], [4.83, 3.44, 38.84], [1.84, 0.34, 38.83], [3.28, 1.95, 37.46], [0.4, 11.15, 37.46], [4.83, 0.35, 35.96], [1.84, 3.45, 35.96], [0.4, 1.95, 34.45], [3.29, 11.15, 34.45], [1.84, 0.34, 33.08], [4.83, 3.44, 33.08], [0.3, 11.26, 31.7], [3.43, 1.83, 31.69], [1.79, 9.61, 30.17], [4.87, 0.34, 30.15], [3.53, 11.09, 28.7], [0.4, 1.86, 28.68], [2.32, 0.67, 27.64]], "largest_force_eV_per_A": 0.031}, "notes_on_the_results": {"known_limit": "Our DFT code often warns that a k-mesh, which is shifted off Γ, lacks the crystal's symmetry. For 107 bulk crystals with that warning, the HSE06 gaps were within 0.1 eV of VASP's. Its effect on the slabs is untested. ", "warnings": ["Cu₂ZnSiTe₄'s bare levels, and so the dipole, are those of its partly filled plane, and may be far from a real surface's. So may the line-up, where the crystals hardly bond.", "The joined cell has rearranged, moving an atom of Ag in AgAlSe₂ by 1.3 Å, and another search could end elsewhere."]}, "run_times": ["structure search with the learned potential PET-MAD and D3 (128 atoms): 359 s on 16 vCPUs (AMD EPYC).", "r²SCAN+rVV10 potentials and edges of a bulk crystal in our DFT code, 2 runs (8 atoms): 6 to 8 s each on 16 vCPUs (AMD EPYC).", "HSE06 band edges of a bulk crystal in our DFT code, 2 runs (8 atoms): 9 to 17 s each on 16 vCPUs (AMD EPYC).", "r²SCAN+rVV10 relaxation of a slab in our DFT code, 5 runs (64 to 128 atoms): 58 to 709 s each on 16 vCPUs (AMD EPYC, Intel Xeon).", "r²SCAN+rVV10 single point of a slab in our DFT code, 5 runs (64 to 128 atoms): 55 to 248 s each on 16 vCPUs (AMD EPYC, Intel Xeon)."]}